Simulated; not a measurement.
{"material": "R3m Sb₂TeSe₂(0001) on Fd-3m C(110)", "family": "junctions of semiconductors and insulators", "design": {"substrate": "C", "film": "Sb2TeSe2", "fit": 1}, "method": "One abrupt interface between two stoichiometric slabs in vacuum, at 0 K, with the film strained to the substrate. Indices are on the axes of each space group's standard setting. Each crystal was relaxed beforehand in r²SCAN+rVV10 in VASP. The learned potential PET-MAD ranked its faces and endings, and with D3 chose the arrangement, and but for magnetic metals and some other magnets set the film's thinning and inner displacements and each slab's far face, which DFT holds as they are. r²SCAN+rVV10 in our DFT code (PAW, 480 eV, dipole correction) relaxed up to 6 Å on each side of the interface, and the same atoms of each slab alone, for up to three pairs of endings. The values are those of the pair with the highest work of separation less the cost of its two cuts, which is the potential's less what the bare slabs gain in DFT. Band edges are those of the unstrained bulk crystals in HSE06, plus any spin–orbit shift, lined up by the atoms' potentials in each slab's middle, and followed to the interface along any field there. The spin–orbit shifts of Sb₂TeSe₂ are HSE06's own, on that build. They're how far the whole zone's edges move, against the mean potential, when the coupling is turned on. A bare slab's levels follow its field only until a band edge reaches the Fermi level, but the dipole follows it all the way, as the joined cell's levels do.", "check_against_measurements": {"summary": "The valence offsets were compared with published measurements on 103 pairs, whatever face was measured, and the conduction offsets on 40, many of them derived from measured gaps. They were 0.91 and 0.93 eV off (root mean square). Half of the valence offsets were within 0.38 eV, but 19 missed by over 1 eV, and the worst by 3.9 eV. Sorted afterwards, those with a face that is said to be made neutral by a partly filled plane, or with a warning of a field, did no better than predicting no change, and those with a gap of over 6 eV were about 1.2 eV off. The work and the dipole are unchecked. About a fifth of the library was added after this comparison: most of its magnets, ordered alloys and semimetals, every crystal of over 24 atoms, and those with Pr, Nd or a noble gas.", "properties": {"valence offset": {"bar": "missed, with a mean error in a change of 0.92 eV, against a bar of 0.35 and 1.76 for predicting no change", "least_change_taken_as_resolved": "0.95 eV"}, "conduction offset": {"bar": "missed, with a mean error in a change of 0.70 eV, against a bar of 0.35 and 1.42 for predicting no change", "least_change_taken_as_resolved": "0.95 eV"}}}, "known_limit": "Our DFT code often warns that a k-mesh, which is shifted off Γ, lacks the crystal's symmetry. For 107 bulk crystals with that warning, the HSE06 gaps were within 0.1 eV of VASP's. Its effect on the slabs is untested.", "warnings": ["Nothing tests how far the two crystals would react in time, or whether this interface could be grown. Other faces, endings or oxygen contents can give very different values."], "caution": "Some of these results are doubtful; see the notes after them.", "substrate": {"formula": "C", "space_group": "Fd-3m", "lattice_lengths_A": [3.559, 3.559, 3.559], "face": "(110)", "cells_in_the_ending": 1, "outer_planes_before_relaxing": "C₂, C₂ at 1.3 Å, C₂ at 2.5 Å", "hse06_gap_eV": 5.3, "r2scan_rvv10_gap_without_spin_orbit_coupling_eV": 4.34, "spin_orbit_coupling_included": false, "bare_ionisation_energy_eV": null, "bare_electron_affinity_eV": null}, "film": {"formula": "Sb2TeSe2", "space_group": "R3m", "lattice_lengths_A": [4.113, 4.113, 29.757], "face": "(0001)", "cells_in_the_ending": 1, "outer_planes_before_relaxing": "Te, Sb at 1.8 Å", "on_the_relaxed_bare_face": "each element's outermost atom lies at a depth of 0.0 Å for Te, 1.8 Å for Sb and 3.6 Å for Se", "note": "The lattice lengths are the unstrained crystal's, and the bare levels the strained film's.", "hse06_gap_eV": 0.33, "r2scan_rvv10_gap_without_spin_orbit_coupling_eV": 0.57, "spin_orbit_coupling_included": true, "bare_ionisation_energy_eV": null, "bare_electron_affinity_eV": null}, "fit": "5 cells of Sb₂TeSe₂(0001) on 8 of C(110), with [10-10] along [001], in 71.6 Å² and 267 atoms; the film is strained by −0.1% and −2.1% in the plane and +1.5% along its normal", "values": {"valence_offset_eV": 1.18, "conduction_offset_eV": -3.79, "work_of_separation_J_per_m2": null, "shortest_distance_across_A": 2.22, "interface_dipole_eV": null, "alignment": "straddling (type I), with the lower conduction edge in Sb₂TeSe₂ and the higher valence edge in Sb₂TeSe₂"}, "standard_errors": {"valence_offset_eV": 0.07, "conduction_offset_eV": 0.07, "interface_dipole_eV": null}, "definitions": {"valence_offset_eV": "The film's valence edge less the substrate's.", "conduction_offset_eV": "The film's conduction edge less the substrate's.", "work_of_separation_J_per_m2": "The energy to part the interface into two relaxed slabs, with the film still strained.", "shortest_distance_across_A": "The shortest distance between an atom of the substrate and one of the film.", "interface_dipole_eV": "How far joining raises the film's levels against the substrate's, from where a common vacuum level puts them.", "standard_errors": "Rough allowances for tied endings, a field in a slab, charge in r²SCAN's bands or a semimetal's gap on the k-mesh. They aren't statistical, and leave out the method's own error."}, "search": ["C ends, before relaxing and in one cell of its face, in C₂, C₂ at 1.3 Å, C₂ at 2.5 Å", "Sb₂TeSe₂ ends, before relaxing and in one cell of its face, in Te, Sb at 1.8 Å", "the far face of C, away from the interface, is capped with hydrogen, which the count of atoms includes"], "other_endings": [], "bonding": "shortest distance across 2.22 Å (Te–C, the film's atom first); contacts within 1.17 times their covalent radii and 0.7 Å of both atoms' shortest: Te–C 15.4 per nm² at 2.22–2.47 Å", "structure": {"cell_A": [[0.0, 7.118, 0.0], [-10.066, -3.559, 0.0], [0.0, 0.0, 56.0]], "symbols": "C C C C C C C C C C C C C C C C C C C C C C H H C C C C C C C C C C C C C C C C C C C C C C H H C C C C C C C C C C C C C C C C C C C C C C H H C C C C C C C C C C C C C C C C C C C C C C H H C C C C C C C C C C C C C C C C C C C C C C H H C C C C C C C C C C C C C C C C C C C C C C H H C C C C C C C C C C C C C C C C C C C C C C H H C C C C C C C C C C C C C C C C C C C C C C H H Se Sb Se Sb Te Se Sb Se Sb Te Se Sb Se Sb Te Se Sb Se Sb Te Se Sb Se Sb Te Se Sb Se Sb Te Se Sb Se Sb Te Se Sb Se Sb Te Se Sb Se Sb Te Se Sb Se Sb Te Se Sb Se Sb Te Se Sb Se Sb Te Se Sb Se Sb Te Se Sb Se Sb Te Se Sb Se Sb Te", "substrate_atoms": 192, "positions_from_the_learned_potential_A": [[-6.29, 2.65, 7.57], [-7.55, 1.8, 7.57], [-7.55, 0.89, 8.79], [-6.29, 0.0, 8.79], [-6.29, 2.67, 10.05], [-7.55, 1.78, 10.05], [-7.55, 0.89, 11.3], [-6.29, -0.0, 11.3], [-6.29, 2.67, 12.56], [-7.55, 1.78, 12.56], [-7.55, 0.89, 13.82], [-6.29, -0.0, 13.82], [-6.29, 2.67, 15.08], [-7.55, 1.78, 15.08], [-7.55, 0.89, 16.34], [-6.29, -0.0, 16.34], [-6.29, 2.67, 17.59], [-7.54, 1.78, 17.6], [-7.54, 0.89, 18.86], [-6.3, -0.0, 18.85], [-6.25, 2.63, 20.02], [-7.51, 1.82, 20.11], [-6.29, 3.25, 6.65], [-7.55, 1.2, 6.65], [-6.29, -0.91, 7.57], [-7.55, -1.76, 7.57], [-7.55, 4.44, 8.79], [-6.29, 3.56, 8.79], [-6.29, -0.89, 10.05], [-7.55, -1.78, 10.05], [-7.55, 4.45, 11.3], [-6.29, 3.56, 11.3], [-6.29, -0.89, 12.56], [-7.55, -1.78, 12.56], [-7.55, 4.45, 13.82], [-6.29, 3.56, 13.82], [-6.29, -0.89, 15.08], [-7.55, -1.78, 15.08], [-7.55, 4.45, 16.34], [-6.29, 3.56, 16.34], [-6.3, -0.89, 17.59], [-7.56, -1.78, 17.6], [-7.56, 4.42, 18.86], [-6.29, 3.59, 18.86], [-6.35, -0.92, 20.1], [-7.6, -1.73, 20.04], [-6.29, -0.31, 6.65], [-7.55, -2.36, 6.65], [-3.77, 2.65, 7.57], [-5.03, 1.8, 7.57], [-5.03, 0.89, 8.79], [-3.78, 0.0, 8.79], [-3.78, 2.67, 10.05], [-5.03, 1.78, 10.05], [-5.03, 0.89, 11.3], [-3.77, -0.0, 11.3], [-3.77, 2.67, 12.56], [-5.03, 1.78, 12.56], [-5.03, 0.89, 13.82], [-3.77, -0.0, 13.82], [-3.77, 2.67, 15.08], [-5.03, 1.78, 15.08], [-5.03, 0.89, 16.34], [-3.77, -0.0, 16.34], [-3.78, 2.67, 17.59], [-5.03, 1.78, 17.59], [-5.03, 0.85, 18.86], [-3.77, -0.0, 18.86], [-3.82, 2.63, 20.01], [-5.03, 1.85, 19.99], [-3.78, 3.25, 6.65], [-5.03, 1.2, 6.65], [-3.77, -0.91, 7.57], [-5.03, -1.76, 7.57], [-5.03, 4.44, 8.79], [-3.78, 3.56, 8.79], [-3.78, -0.89, 10.05], [-5.03, 5.34, 10.05], [-5.03, 4.45, 11.3], [-3.77, 3.56, 11.3], [-3.77, -0.89, 12.56], [-5.03, 5.34, 12.56], [-5.03, 4.45, 13.82], [-3.77, 3.56, 13.82], [-3.77, -0.89, 15.08], [-5.03, 5.34, 15.08], [-5.03, 4.45, 16.34], [-3.77, 3.56, 16.34], [-3.78, -0.89, 17.59], [-5.04, -1.77, 17.6], [-5.03, 4.47, 18.87], [-3.78, 3.59, 18.86], [-3.72, -0.93, 20.11], [-5.04, -1.71, 20.13], [-3.78, -0.31, 6.65], [-5.03, 4.76, 6.65], [-1.26, 2.65, 7.57], [-2.52, 1.8, 7.57], [-2.52, 0.89, 8.79], [-1.26, 0.0, 8.79], [-1.26, 2.67, 10.05], [-2.52, 1.78, 10.05], [-2.52, 0.89, 11.3], [-1.26, 0.0, 11.3], [-1.26, 2.67, 12.56], [-2.52, 1.78, 12.56], [-2.52, 0.89, 13.82], [-1.26, 0.0, 13.82], [-1.26, 2.67, 15.08], [-2.52, 1.78, 15.08], [-2.52, 0.89, 16.34], [-1.26, 0.0, 16.34], [-1.26, 2.67, 17.6], [-2.52, 1.79, 17.6], [-2.53, 0.89, 18.85], [-1.27, 0.04, 18.86], [-1.25, 2.61, 20.12], [-2.56, 1.82, 20.1], [-1.26, 3.25, 6.65], [-2.52, 1.2, 6.65], [-1.26, 6.21, 7.57], [-2.52, 5.36, 7.57], [-2.52, 4.44, 8.79], [-1.26, 3.56, 8.79], [-1.26, 6.23, 10.05], [-2.52, 5.34, 10.05], [-2.52, 4.45, 11.3], [-1.26, 3.56, 11.3], [-1.26, 6.23, 12.56], [-2.52, 5.34, 12.56], [-2.52, 4.45, 13.82], [-1.26, 3.56, 13.82], [-1.26, 6.23, 15.08], [-2.52, 5.34, 15.08], [-2.52, 4.45, 16.34], [-1.26, 3.56, 16.34], [-1.27, 6.23, 17.58], [-2.52, 5.34, 17.59], [-2.51, 4.43, 18.86], [-1.26, 3.55, 18.86], [-1.26, 6.16, 19.96], [-2.46, 5.39, 20.05], [-1.26, -0.31, 6.65], [-2.52, 4.76, 6.65], [-8.81, -0.91, 7.57], [-0.0, 1.8, 7.57], [-0.0, 0.89, 8.79], [-8.81, 3.56, 8.79], [-8.81, -0.89, 10.05], [-10.07, -1.78, 10.05], [0.0, 0.89, 11.3], [-8.81, 3.56, 11.3], [-8.81, -0.89, 12.56], [0.0, 1.78, 12.56], [0.0, 0.89, 13.82], [-8.81, 3.56, 13.82], [-8.81, -0.89, 15.08], [0.0, 1.78, 15.08], [0.0, 0.89, 16.34], [-8.81, 3.56, 16.34], [-8.81, -0.89, 17.58], [-10.06, -1.78, 17.59], [-10.06, -2.69, 18.86], [-8.81, 3.54, 18.85], [-8.81, -0.95, 19.96], [-10.02, -1.74, 20.07], [-8.81, -0.31, 6.65], [-0.0, 1.2, 6.65], [-8.81, 2.65, 7.57], [-0.0, 5.36, 7.57], [-0.0, 4.44, 8.79], [-8.81, 0.0, 8.79], [-8.81, 2.67, 10.05], [-10.07, 1.78, 10.05], [0.0, 4.45, 11.3], [-8.81, -0.0, 11.3], [-8.81, 2.67, 12.56], [0.0, 5.34, 12.56], [0.0, 4.45, 13.82], [-8.81, -0.0, 13.82], [-8.81, 2.67, 15.08], [0.0, 5.34, 15.08], [0.0, 4.45, 16.34], [-8.81, -0.0, 16.34], [-8.81, 2.66, 17.59], [-0.01, 5.34, 17.59], [-0.0, 4.43, 18.85], [-8.8, 0.04, 18.86], [-8.82, 2.61, 20.11], [-0.05, 5.38, 20.07], [-8.81, 3.25, 6.65], [-0.0, 4.76, 6.65], [-3.03, 5.34, 49.35], [-5.04, -0.58, 47.83], [-5.04, 4.19, 45.98], [-3.03, 5.4, 44.1], [-3.03, 3.04, 42.31], [-5.04, 4.18, 39.27], [-3.03, 5.37, 37.74], [-3.03, 3.02, 35.91], [-5.04, 4.21, 34.03], [-3.03, 5.41, 32.24], [-3.03, 3.0, 29.2], [-5.04, 4.19, 27.67], [-3.06, 5.39, 25.9], [-7.22, 2.74, 24.02], [-5.04, 3.97, 21.9], [-7.05, -1.77, 49.35], [-9.07, -0.58, 47.83], [-9.07, -2.93, 45.98], [-7.06, -1.72, 44.1], [-7.06, 3.04, 42.31], [-9.07, -2.93, 39.27], [-7.06, -1.74, 37.74], [-7.06, 3.02, 35.91], [-9.07, -2.91, 34.03], [-7.06, -1.71, 32.24], [-7.06, 3.0, 29.2], [-9.07, -2.93, 27.67], [-7.02, -1.75, 25.89], [-1.06, 6.63, 23.43], [-8.93, -3.02, 21.8], [-5.04, 1.78, 49.35], [-7.05, 2.97, 47.83], [-7.05, 0.63, 45.98], [-5.04, 1.84, 44.1], [-5.04, -0.52, 42.31], [-7.06, 0.62, 39.27], [-5.04, 1.81, 37.74], [-5.04, -0.54, 35.91], [-7.06, 0.65, 34.03], [-5.04, 1.85, 32.24], [-5.04, -0.56, 29.2], [-7.06, 0.63, 27.67], [-5.05, 1.83, 25.92], [-9.01, -0.5, 23.44], [-6.86, 0.5, 21.83], [-1.01, 1.78, 49.35], [-3.03, 2.97, 47.83], [-3.03, 0.63, 45.98], [-1.02, 1.84, 44.1], [-1.02, 6.59, 42.31], [-3.03, 0.62, 39.27], [-1.02, 1.81, 37.74], [-1.02, 6.57, 35.91], [-3.03, 0.65, 34.03], [-1.02, 1.85, 32.24], [-1.02, 6.56, 29.2], [-3.03, 0.63, 27.67], [-1.03, 1.94, 25.91], [-5.03, -0.97, 23.99], [-3.21, 0.51, 21.84], [-9.07, 1.78, 49.35], [-1.02, 6.53, 47.83], [-1.01, 4.19, 45.98], [-9.07, 1.84, 44.1], [-9.07, -0.52, 42.31], [-1.02, 4.18, 39.27], [-9.07, 1.81, 37.74], [-9.07, -0.54, 35.91], [-1.02, 4.21, 34.03], [-9.07, 1.85, 32.24], [-9.07, -0.56, 29.2], [-1.02, 4.19, 27.67], [-9.05, 1.94, 25.9], [-2.86, 2.76, 23.99], [-1.12, 4.1, 21.8]], "relaxed_positions_A": [[-6.29, 2.65, 7.57], [-7.55, 1.8, 7.57], [-7.55, 0.89, 8.79], [-6.29, 0.0, 8.79], [-6.29, 2.67, 10.05], [-7.55, 1.78, 10.05], [-7.55, 0.89, 11.3], [-6.29, 0.0, 11.3], [-6.29, 2.67, 12.56], [-7.55, 1.78, 12.56], [-7.55, 0.89, 13.82], [-6.29, 0.0, 13.82], [-6.29, 2.67, 15.08], [-7.55, 1.78, 15.08], [-7.55, 0.89, 16.34], [-6.29, 0.0, 16.34], [-6.28, 2.67, 17.59], [-7.54, 1.78, 17.59], [-7.54, 0.9, 18.84], [-6.3, -0.02, 18.87], [-6.25, 2.6, 20.05], [-7.52, 1.82, 20.09], [-6.29, 3.25, 6.65], [-7.55, 1.2, 6.65], [-6.29, -0.91, 7.57], [-7.55, -1.76, 7.57], [-7.55, 4.44, 8.79], [-6.29, 3.56, 8.79], [-6.29, -0.89, 10.05], [-7.55, -1.78, 10.05], [-7.55, 4.45, 11.3], [-6.29, 3.56, 11.3], [-6.29, -0.89, 12.56], [-7.55, -1.78, 12.56], [-7.55, 4.45, 13.82], [-6.29, 3.56, 13.82], [-6.29, -0.89, 15.08], [-7.55, -1.78, 15.08], [-7.55, 4.45, 16.34], [-6.29, 3.56, 16.34], [-6.3, -0.9, 17.6], [-7.55, -1.79, 17.58], [-7.56, 4.43, 18.84], [-6.29, 3.57, 18.87], [-6.36, -0.95, 20.11], [-7.59, -1.8, 20.03], [-6.29, -0.31, 6.65], [-7.55, -2.36, 6.65], [-3.77, 2.65, 7.57], [-5.03, 1.8, 7.57], [-5.03, 0.89, 8.79], [-3.78, 0.0, 8.79], [-3.78, 2.67, 10.05], [-5.03, 1.78, 10.05], [-5.03, 0.89, 11.3], [-3.77, 0.0, 11.3], [-3.77, 2.67, 12.56], [-5.03, 1.78, 12.56], [-5.03, 0.89, 13.82], [-3.77, 0.0, 13.82], [-3.77, 2.67, 15.08], [-5.03, 1.78, 15.08], [-5.03, 0.89, 16.34], [-3.77, 0.0, 16.34], [-3.78, 2.67, 17.59], [-5.03, 1.77, 17.59], [-5.04, 0.84, 18.86], [-3.77, -0.02, 18.87], [-3.8, 2.62, 19.98], [-5.02, 1.81, 20.0], [-3.78, 3.25, 6.65], [-5.03, 1.2, 6.65], [-3.77, -0.91, 7.57], [-5.03, -1.76, 7.57], [-5.03, 4.44, 8.79], [-3.78, 3.56, 8.79], [-3.78, -0.89, 10.05], [-5.03, 5.34, 10.05], [-5.03, 4.45, 11.3], [-3.77, 3.56, 11.3], [-3.77, -0.89, 12.56], [-5.03, 5.34, 12.56], [-5.03, 4.45, 13.82], [-3.77, 3.56, 13.82], [-3.77, -0.89, 15.08], [-5.03, 5.34, 15.08], [-5.03, 4.45, 16.34], [-3.77, 3.56, 16.34], [-3.77, -0.9, 17.6], [-5.03, -1.77, 17.6], [-5.04, 4.47, 18.88], [-3.78, 3.6, 18.87], [-3.75, -0.93, 20.13], [-5.05, -1.74, 20.16], [-3.78, -0.31, 6.65], [-5.03, 4.76, 6.65], [-1.26, 2.65, 7.57], [-2.52, 1.8, 7.57], [-2.52, 0.89, 8.79], [-1.26, 0.0, 8.79], [-1.26, 2.67, 10.05], [-2.52, 1.78, 10.05], [-2.52, 0.89, 11.3], [-1.26, 0.0, 11.3], [-1.26, 2.67, 12.56], [-2.52, 1.78, 12.56], [-2.52, 0.89, 13.82], [-1.26, 0.0, 13.82], [-1.26, 2.67, 15.08], [-2.52, 1.78, 15.08], [-2.52, 0.89, 16.34], [-1.26, 0.0, 16.34], [-1.26, 2.67, 17.61], [-2.52, 1.78, 17.6], [-2.53, 0.89, 18.88], [-1.25, 0.05, 18.89], [-1.28, 2.62, 20.16], [-2.57, 1.83, 20.09], [-1.26, 3.25, 6.65], [-2.52, 1.2, 6.65], [-1.26, 6.21, 7.57], [-2.52, 5.36, 7.57], [-2.52, 4.44, 8.79], [-1.26, 3.56, 8.79], [-1.26, 6.23, 10.05], [-2.52, 5.34, 10.05], [-2.52, 4.45, 11.3], [-1.26, 3.56, 11.3], [-1.26, 6.23, 12.56], [-2.52, 5.34, 12.56], [-2.52, 4.45, 13.82], [-1.26, 3.56, 13.82], [-1.26, 6.23, 15.08], [-2.52, 5.34, 15.08], [-2.52, 4.45, 16.34], [-1.26, 3.56, 16.34], [-1.26, 6.24, 17.6], [-2.51, 5.34, 17.6], [-2.51, 4.44, 18.87], [-1.25, 3.55, 18.88], [-1.24, 6.18, 20.01], [-2.46, 5.39, 20.08], [-1.26, -0.31, 6.65], [-2.52, 4.76, 6.65], [-8.81, -0.91, 7.57], [-0.0, 1.8, 7.57], [-0.0, 0.89, 8.79], [-8.81, 3.56, 8.79], [-8.81, -0.89, 10.05], [-10.07, -1.78, 10.05], [0.0, 0.89, 11.3], [-8.81, 3.56, 11.3], [-8.81, -0.89, 12.56], [0.0, 1.78, 12.56], [0.0, 0.89, 13.82], [-8.81, 3.56, 13.82], [-8.81, -0.89, 15.08], [0.0, 1.78, 15.08], [0.0, 0.89, 16.34], [-8.81, 3.56, 16.34], [-8.8, -0.89, 17.59], [-10.06, -1.77, 17.6], [-10.05, -2.65, 18.88], [-8.81, 3.56, 18.84], [-8.77, -0.89, 20.02], [-10.01, -1.71, 20.14], [-8.81, -0.31, 6.65], [-0.0, 1.2, 6.65], [-8.81, 2.65, 7.57], [-0.0, 5.36, 7.57], [-0.0, 4.44, 8.79], [-8.81, 0.0, 8.79], [-8.81, 2.67, 10.05], [-10.07, 1.78, 10.05], [0.0, 4.45, 11.3], [-8.81, 0.0, 11.3], [-8.81, 2.67, 12.56], [0.0, 5.34, 12.56], [0.0, 4.45, 13.82], [-8.81, 0.0, 13.82], [-8.81, 2.67, 15.08], [0.0, 5.34, 15.08], [0.0, 4.45, 16.34], [-8.81, 0.0, 16.34], [-8.81, 2.66, 17.59], [-0.01, 5.34, 17.59], [-0.0, 4.43, 18.88], [-8.8, 0.03, 18.85], [-8.81, 2.63, 20.09], [-0.03, 5.42, 20.03], [-8.81, 3.25, 6.65], [-0.0, 4.76, 6.65], [-3.49, 4.5, 50.25], [-5.5, -1.43, 48.73], [-5.5, 3.35, 46.88], [-3.49, 4.55, 45.01], [-3.49, 2.19, 43.21], [-5.51, 3.34, 40.17], [-3.49, 4.53, 38.64], [-3.49, 2.17, 36.81], [-5.51, 3.37, 34.94], [-3.49, 4.57, 33.14], [-3.49, 2.16, 30.1], [-5.51, 3.34, 28.57], [-3.39, 4.47, 26.67], [-7.52, 2.22, 25.43], [-5.1, 3.91, 21.89], [-7.52, -2.62, 50.25], [-9.53, -1.43, 48.73], [-9.53, -3.77, 46.88], [-7.52, -2.56, 45.01], [-7.52, 2.19, 43.21], [-9.53, -3.78, 40.17], [-7.52, -2.59, 38.64], [-7.52, 2.17, 36.81], [-9.53, -3.75, 34.94], [-7.52, -2.55, 33.14], [-7.52, 2.16, 30.1], [-9.53, -3.77, 28.57], [-7.51, -2.62, 26.68], [-1.24, 6.91, 23.39], [-8.9, -3.0, 21.73], [-5.5, 0.94, 50.25], [-7.52, 2.13, 48.73], [-7.51, -0.21, 46.88], [-5.51, 0.99, 45.01], [-5.51, -1.37, 43.21], [-7.52, -0.22, 40.17], [-5.51, 0.97, 38.64], [-5.51, -1.39, 36.81], [-7.52, -0.19, 34.94], [-5.51, 1.01, 33.14], [-5.51, -1.4, 30.1], [-7.52, -0.21, 28.57], [-5.55, 1.03, 26.71], [-10.28, -1.17, 24.05], [-7.49, 0.29, 21.77], [-1.48, 0.94, 50.25], [-3.49, 2.13, 48.73], [-3.49, -0.21, 46.88], [-1.48, 0.99, 45.01], [-1.48, 5.75, 43.21], [-3.49, -0.22, 40.17], [-1.48, 0.97, 38.64], [-1.48, 5.73, 36.81], [-3.49, -0.19, 34.94], [-1.48, 1.01, 33.14], [-1.48, 5.71, 30.1], [-3.49, -0.21, 28.57], [-1.54, 0.99, 26.89], [-5.33, -1.05, 23.71], [-3.67, 0.55, 21.85], [-9.53, 0.94, 50.25], [-1.48, 5.69, 48.73], [-1.48, 3.35, 46.88], [-9.53, 0.99, 45.01], [-9.53, -1.37, 43.21], [-1.48, 3.34, 40.17], [-9.53, 0.97, 38.64], [-9.53, -1.39, 36.81], [-1.48, 3.37, 34.94], [-9.53, 1.01, 33.14], [-9.53, -1.4, 30.1], [-1.48, 3.34, 28.57], [-9.52, 1.09, 26.65], [-2.91, 2.39, 25.09], [-1.5, 4.03, 21.87]], "largest_force_eV_per_A": 0.074}, "notes_on_the_results": {"warnings": ["Alone, the slab of C has states deep in its gap, as a face that isn't fully reconstructed does. Its bare levels, the dipole and the work may therefore be far from a real surface's, and so may the line-up where the crystals hardly bond.", "The slab of Sb₂TeSe₂ carries a field, by which its levels are put 0.47 eV lower at the interface than in its middle. The values are less sure for that.", "In the slab of Sb₂TeSe₂, the elements' potentials have shifted from the bulk's by amounts that differ by 0.35 eV, and their mean places its edges.", "Spin–orbit coupling may close or invert Sb₂TeSe₂'s gap, so its edges may be out by a few tenths of an eV.", "The joined cell has next to no gap in r²SCAN, so the offsets depend on how the states there are filled.", "The joined cell has rearranged, moving an atom of Sb in Sb₂TeSe₂ by 1.9 Å, and another search could end elsewhere.", "The crystals have begun to react or mix, and the values include that. These atoms have lost at least half of their shortest bonds to their own crystal, and are bonded to the other: 2 Te of Sb₂TeSe₂ (from Sb to C).", "The comparison with measurements had no search of the whole zone, and took every spin–orbit shift from r²SCAN, so it doesn't test how the edges of Sb₂TeSe₂ are found here."], "why_null": "Values of bare_ionisation_energy_eV, bare_electron_affinity_eV, work_of_separation_J_per_m2 and interface_dipole_eV that aren't known to be sound are left out."}, "run_times": ["structure search with the learned potential PET-MAD and D3 (267 atoms): 832 s on 16 vCPUs (AMD EPYC).", "r²SCAN+rVV10 potentials and edges of a bulk crystal in our DFT code, 2 runs (2 to 5 atoms): 6 to 7 s each on 16 vCPUs (AMD EPYC).", "HSE06 band edges of a bulk crystal in our DFT code, 2 runs (2 to 5 atoms): 4 to 21 s each on 16 vCPUs (AMD EPYC, Intel Xeon).", "r²SCAN+rVV10 relaxation of a slab in our DFT code, 4 runs (75 to 267 atoms): 175 to 3,719 s each on 16 vCPUs (AMD EPYC, Intel Xeon).", "r²SCAN+rVV10 single point of a slab in our DFT code, 3 runs (75 to 267 atoms): 35 to 724 s each on 16 vCPUs (AMD EPYC, Intel Xeon).", "HSE06 band edges of C, at listed points and over the zone, in our DFT code (2 atoms): 6 s on 16 vCPUs (AMD EPYC).", "HSE06 band edges of Sb₂TeSe₂, at listed points and over the zone, in our DFT code (5 atoms): 22 s on 16 vCPUs (Intel Xeon).", "HSE06 band edges of Sb₂TeSe₂ over the zone, without and with spin–orbit coupling, each started from r²SCAN, in our DFT code (5 atoms): 251 s on 16 vCPUs (Intel Xeon)."]}